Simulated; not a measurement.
{"formula": "FrAuI2Cl", "space_group": "I4/mmm", "property": "orbital make-up of the electronic states", "method": {"name": "r²SCAN+rVV10, with Löwdin's projections of the states", "program": "our DFT code", "known_error": "In our tests on 61 crystals, our DFT code and VASP agreed within 0.05 eV on a centre and 1 point on a share nine times in ten, but another choice of orbitals often changes a share by 10 to 60% of itself, and typically moves a centre by 0.1 eV, or by 0.3 for an early metal's d and 0.7 for a metal's p."}, "notes": ["Our DFT code projects the states on free atoms' orbitals, made orthogonal by Löwdin's method, and our own script averages over energy, so counts and shares are approximate.", "A shell's centre is the mean energy of the middle 80% of its filled states, over all its element's atoms, and its marks are the means around their 10% and 90% points. Its count includes its share of the bonds, so a formally empty shell has one too.", "Energies are from the valence-band top, and states are counted down to −12 eV, or −17 for I 5p and Cl 3p. A shell may have gaps between its marks, so its centre is a mean and needn't be a level. Weight in a distant band can pull a mark far out, and the centre too.", "The shares of the highest filled and the lowest empty state are means over any states that are degenerate with them. Those within 0.3 eV can differ, since a flatter band nearby can outweigh that state.", "The rest of the states lies in shells that aren't named, such as most elements' outer s, or in no orbital, as between the atoms. Most metals' empty p shells aren't projected on, so their neighbours' counts and shares take in part of that weight.", "These states are calculated without spin–orbit coupling, which would split Au 5d and I 5p.", "The remaining notes are on the crystal's structure and ground state.", "Nearly all the compounds of Fr from which the hull is built are copies of like elements' compounds, so a missing competing phase is likelier than usual."], "caution": "The crystal's structure or ground state is in some doubt; see the notes after the results.", "values": {"filled_shells": {"Au 5d": {"electrons_per_atom": 9.4, "centre_eV": -3.55, "lower_mark_eV": -5.2, "upper_mark_eV": -1.4}, "I 5p": {"electrons_per_atom": 5.3, "centre_eV": -1.87, "lower_mark_eV": -4.7, "upper_mark_eV": -0.7}, "Cl 3p": {"electrons_per_atom": 5.5, "centre_eV": -2.54, "lower_mark_eV": -4.9, "upper_mark_eV": -1.1}}, "shares_within_0.3_eV_of_the_valence_band_top_percent": {"I 5p": 46, "Au 5d": 26, "Cl 3p": 13, "the rest": 15}, "shares_within_0.3_eV_of_the_conduction_band_bottom_percent": {"I 5p": 65, "Au 5d": 24, "Cl 3p": 6, "the rest": 5}, "shares_of_the_highest_filled_state_percent": {"I 5p": 38, "Au 5d": 29, "Cl 3p": 17, "the rest": 16}, "shares_of_the_lowest_empty_state_percent": {"I 5p": 69, "Au 5d": 22, "Cl 3p": 4, "the rest": 5}}, "structure": {"cell": {"a": 8.173, "c": 11.242}, "sites": [["Fr", "4d", 0, 0.5, 0.25], ["Au", "2a", 0, 0, 0], ["Au", "2b", 0, 0, 0.5], ["I", "8h", 0.2315, 0.2315, 0], ["Cl", "4e", 0, 0, 0.2935]], "relaxed_in": "r²SCAN+rVV10", "starting_structure": "a guess, made by putting other elements into another crystal's structure, with its cell estimated from like compounds, by learned potentials and a fit to DFT's volumes"}, "ground_state": {"method": "r²SCAN+rVV10", "program": "our DFT code", "energy_above_hull_meV_per_atom": 7, "magnetic_order": "none"}, "notes_on_the_results": {"notes": ["The remaining notes are on the crystal's structure and ground state.", "In our tests on compounds of Rh, Ir, Pd, Pt or Au with oxygen or a halogen, so narrow a gap in r²SCAN+rVV10 was typically 45 to 65% narrower than HSE06's, which may itself be too wide."]}, "run_times": {"this_property": ["Our DFT code, r²SCAN+rVV10 single point with density of states (10 atoms, 5×5×5 k-mesh, 10×10×10 k-mesh for the density of states): 56 s on 16 vCPUs (Intel Xeon)."]}}